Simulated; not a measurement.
{"material": "amorphous Al₄₄Si₃₂Sc₂₄ oxide", "family": "silicate, aluminate and oxynitride glasses", "design": {"Al": 44, "Mg": 0, "Sr": 0, "La": 0, "Y": 0, "Sc": 24, "Ta": 0, "Ti": 0, "nitrogen": 0}, "nominal_atomic_percent": {"Al": 16.54, "Si": 12.03, "Sc": 9.02, "O": 62.41}, "method": "One small cell of this glass, which a learned potential quenched from the melt. r²SCAN in the DFT code relaxed the atoms without spin, in a cell whose volume the potential had set, and HSE06 was run on the result. A gap lies between a cell's highest filled and lowest empty levels at Γ, so tail and defect states count. The formation energy is from the elements' crystals and O₂ and N₂ molecules, with no correction. The quench is many orders of magnitude faster than any real melt's, and the glass has no hydrogen or pores, so a deposited film may be denser or lighter. This composition may crystallise or unmix when it is really melted.", "check_against_measurements": "None of these values has been checked against measurements.", "atoms_in_the_cell": {"Al": 13, "O": 50, "Sc": 7, "Si": 10}, "shows_crystalline_order": false, "formation_energy_ev_per_atom": -3.175, "r2scan_gap_ev": 4.097, "hse06_gap_ev": 5.369, "relaxation": {"converged": true, "steps": 8, "energy_change_ev": -0.16, "largest_force_left_ev_per_angstrom": 0.026}, "structure_from_the_learned_potential": {"cubic_cell_side_angstrom": 10.062, "positions_angstrom": {"Al": [[9.316, 0.253, 8.407], [1.71, 6.391, 2.224], [10.058, 8.296, 5.824], [0.938, 5.134, 6.565], [7.862, 7.382, 3.797], [9.963, 2.417, 1.585], [1.439, 2.615, 8.868], [2.847, 8.506, 4.739], [3.522, 8.483, 0.161], [7.556, 2.277, 9.463], [4.803, 1.742, 5.996], [2.623, 3.159, 1.943], [4.191, 1.723, 9.964]], "O": [[10.008, 6.646, 6.543], [0.966, 0.882, 8.526], [4.991, 6.082, 6.304], [8.126, 9.495, 9.557], [7.695, 0.954, 3.014], [2.482, 8.843, 1.538], [0.078, 7.031, 9.226], [7.97, 5.572, 4.016], [5.195, 5.107, 8.883], [0.645, 3.554, 7.537], [6.508, 3.338, 2.82], [2.55, 4.989, 5.589], [2.8, 6.984, 3.756], [9.441, 3.556, 2.758], [4.289, 3.539, 1.434], [6.465, 7.54, 4.825], [3.015, 1.388, 5.881], [5.126, 3.434, 6.38], [5.969, 1.557, 9.778], [8.705, 1.734, 0.607], [7.262, 6.57, 9.713], [2.588, 8.091, 8.734], [9.211, 8.339, 4.309], [2.267, 6.484, 0.57], [10.002, 4.388, 5.173], [4.711, 4.88, 3.838], [7.524, 3.973, 9.55], [5.246, 8.068, 0.435], [0.446, 1.368, 5.29], [7.614, 2.881, 5.092], [2.375, 10.028, 3.752], [5.869, 5.741, 1.707], [3.944, 10.038, 9.425], [7.432, 7.875, 2.052], [7.473, 5.441, 7.361], [5.025, 0.577, 7.268], [2.429, 4.822, 2.768], [2.073, 5.616, 8.034], [0.15, 6.092, 2.902], [5.499, 1.455, 4.434], [3.086, 1.362, 1.396], [1.263, 3.086, 0.632], [4.208, 8.552, 5.816], [0.518, 0.666, 1.957], [2.138, 2.451, 3.502], [9.217, 9.069, 7.177], [3.222, 2.682, 8.786], [1.672, 8.834, 5.973], [8.345, 1.69, 7.937], [6.363, 8.131, 7.458]], "Sc": [[2.885, 9.912, 7.516], [9.331, 2.625, 6.236], [6.01, 9.728, 8.722], [3.908, 4.614, 7.508], [8.486, 9.953, 1.601], [8.577, 7.289, 8.032], [6.495, 4.783, 5.578]], "Si": [[1.913, 1.392, 4.673], [3.164, 5.364, 4.157], [1.65, 6.769, 9.121], [5.53, 7.627, 6.134], [6.782, 5.185, 8.849], [9.446, 4.87, 3.686], [6.43, 7.083, 0.997], [5.359, 4.345, 2.351], [6.863, 2.073, 3.831], [2.102, 0.234, 2.087]]}}, "structure_relaxed_by_dft": {"cubic_cell_side_angstrom": 10.062, "positions_angstrom": {"Al": [[9.295, 0.265, 8.42], [1.749, 6.407, 2.195], [0.039, 8.292, 5.854], [0.948, 5.121, 6.569], [7.948, 7.322, 3.798], [9.94, 2.409, 1.561], [1.429, 2.639, 8.873], [2.869, 8.528, 4.72], [3.494, 8.42, 0.192], [7.533, 2.282, 9.438], [4.774, 1.776, 6.002], [2.6, 3.154, 1.94], [4.189, 1.727, 10.008]], "O": [[10.028, 6.646, 6.595], [0.962, 0.894, 8.542], [4.935, 6.112, 6.345], [8.116, 9.487, 9.573], [7.676, 0.941, 3.022], [2.422, 8.836, 1.547], [0.116, 7.028, 9.306], [8.027, 5.521, 3.956], [5.179, 5.114, 8.9], [0.629, 3.546, 7.527], [6.494, 3.296, 2.758], [2.555, 4.988, 5.566], [2.785, 6.986, 3.738], [9.47, 3.525, 2.748], [4.275, 3.512, 1.406], [6.617, 7.257, 4.955], [2.973, 1.439, 5.887], [5.151, 3.467, 6.398], [5.954, 1.547, 9.759], [8.694, 1.718, 0.576], [7.258, 6.571, 9.724], [2.576, 8.126, 8.715], [9.258, 8.311, 4.333], [2.378, 6.551, 0.547], [10.049, 4.386, 5.153], [4.711, 4.855, 3.831], [7.504, 3.975, 9.55], [5.231, 8.038, 0.482], [0.41, 1.353, 5.275], [7.612, 2.91, 5.065], [2.342, 10.05, 3.756], [5.86, 5.714, 1.7], [3.932, 10.015, 9.494], [7.43, 7.857, 2.082], [7.453, 5.475, 7.376], [4.873, 0.586, 7.293], [2.456, 4.833, 2.726], [2.082, 5.609, 8.047], [0.188, 6.075, 2.862], [5.503, 1.471, 4.458], [3.051, 1.356, 1.413], [1.241, 3.093, 0.628], [4.369, 8.576, 5.539], [0.489, 0.669, 1.943], [2.107, 2.48, 3.509], [9.261, 9.049, 7.218], [3.205, 2.626, 8.796], [1.732, 8.825, 5.999], [8.337, 1.694, 7.92], [6.29, 8.196, 7.445]], "Sc": [[2.812, 10.036, 7.611], [9.312, 2.635, 6.192], [5.932, 9.728, 8.725], [3.944, 4.654, 7.492], [8.449, 9.96, 1.589], [8.638, 7.301, 8.091], [6.51, 4.926, 5.548]], "Si": [[1.888, 1.42, 4.679], [3.163, 5.359, 4.133], [1.681, 6.781, 9.105], [5.545, 7.625, 6.114], [6.77, 5.196, 8.854], [9.496, 4.841, 3.657], [6.435, 7.068, 1.016], [5.344, 4.32, 2.335], [6.855, 2.087, 3.834], [2.065, 0.235, 2.095]]}}, "run_times": ["a learned potential's quench at 7 K/ps in LAMMPS, 4 melts to a run, 4 runs (399 atoms): 4,162 to 4,212 s each on 4 vCPUs (AMD EPYC).", "a learned potential's quench of 6 small cells in LAMMPS (80 atoms): 238 s on 4 vCPUs (AMD EPYC).", "r²SCAN relaxation, 6 runs (77 to 80 atoms): 22 to 66 s each on 16 vCPUs (AMD EPYC, Intel Xeon).", "r²SCAN single point, 6 runs (77 to 80 atoms): 7 to 12 s each on 16 vCPUs (AMD EPYC, Intel Xeon).", "HSE06 single point, 6 runs (77 to 80 atoms): 12 to 17 s each on 16 vCPUs (AMD EPYC)."]}